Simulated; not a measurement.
{"material": "P4/mmm TiAlN₂(001) [rock salt (100)] on R-3m Ca₂PI(10-14)", "family": "metals on semiconductors and insulators", "design": {"substrate": "Ca2PI", "film": "TiAlN2", "fit": 1}, "method": "One abrupt interface between two stoichiometric slabs in vacuum, at 0 K, with the film strained to the substrate. Indices are on the axes of each space group's standard setting. Each crystal was relaxed beforehand in r²SCAN+rVV10 in VASP. The learned potential PET-MAD ranked its faces and endings, and with D3 chose the arrangement, and but for magnetic metals and some other magnets set the film's thinning and inner displacements and each slab's far face, which DFT holds as they are. r²SCAN+rVV10 in our DFT code (PAW, 480 eV, dipole correction) relaxed up to 6 Å on each side of the interface, and the same atoms of each slab alone, for up to three pairs of endings. The values are those of the pair with the highest work of separation less the cost of its two cuts, which is the potential's less what the bare slabs gain in DFT. Band edges are those of the unstrained bulk crystals in HSE06, plus any spin–orbit shift from r²SCAN in VASP, lined up by the atoms' potentials in each slab's middle, and followed to the interface along any field there.", "check_against_measurements": {"summary": "The barriers were compared with published measurements on 249 pairs, whatever face was measured and with a pair's two barriers related by its measured gap, and were 0.45 eV off for electrons and 0.53 for holes (root mean square), with the largest misses on wide gaps. Their differences between two substrates under one metal beat predicting none, though for electrons only narrowly without the gaps of over 5 eV, but those between two metals on one substrate didn't: they were 0.44 eV off against 0.38, though 70% of those measured at 0.2 eV or more had the right sign. The works were compared with those of 62 pairs, mostly from liquid drops on ceramics or glass and then raised by 28% (the median by which the solid metals' calculated surface energies exceed their liquids' measured surface tensions), and were 0.76 J/m² too high on average, most of all on nitrides, SiC and diamond, and their differences were worse than predicting none (1.04 against 0.54 J/m²). The dipole is unchecked. Where two metals' barriers were calculated to differ by 0.65 eV or more, the measured difference was typically a third of that, so a ranking of metals is the calculation's, and may not hold in real contacts. The 25 electron barriers that were calculated at 0.6 eV or less, with 1.5 eV or more for holes, were 0.5 eV too low on average. About a fifth of the library was added after this comparison: most of its magnets, ordered alloys and semimetals, every crystal of over 24 atoms, and those with Pr, Nd or a noble gas. Eleven electron barriers with those metals, seven of them Cr's, were then 0.77 eV off, or 0.43 without Cr on BN, which was 2.2 eV too low. Three more were stopped unfinished.", "properties": {"electron barrier": {"bar": "missed, with an error in a change of substrate of 0.63 eV, against a bar of 0.40 and 1.31 for predicting no change", "least_change_taken_as_resolved": "0.65 eV"}, "hole barrier": {"bar": "missed, with an error in a change of substrate of 0.80 eV, against a bar of 0.40 and 1.71 for predicting no change", "least_change_taken_as_resolved": "0.8 eV"}}, "failed": {"a barrier's change between two metals on one substrate": "an error of 0.44 eV, against a bar of 0.40 and 0.38 for predicting no change", "work of separation": "an error in a change of 1.04 J/m², against a bar of 0.45 and 0.54 for predicting no change"}}, "known_limit": "Against measurements of liquid metals on crystals with a gap, this method's works of separation did worse than predicting no change. They are those of ideal, clean faces, and can be many times the measured ones, above all on diamond, SiC and nitrides. Our DFT code often warns that a k-mesh, which is shifted off Γ, lacks the crystal's symmetry. For 107 bulk crystals with that warning, the HSE06 gaps were within 0.1 eV of VASP's. Its effect on the slabs is untested.", "warnings": ["Under this face, TiAlN₂'s ordered cell has planes with unlike shares of Al and Ti, where a random alloy's are alike. So its bare levels and the values belong to this ordering and ending, and needn't be the alloy's.", "TiAlN₂ is a small ordered cell, which stands for a crystal whose mixed atoms are usually disordered.", "Nothing tests how far the two crystals would react in time, or whether this interface could be grown. Other faces, endings or oxygen contents can give very different values."], "substrate": {"formula": "Ca2PI", "space_group": "R-3m", "lattice_lengths_A": [4.289, 4.289, 22.14], "face": "(10-14)", "cells_in_the_ending": 1, "outer_planes_before_relaxing": "CaPI, Ca at 0.5 Å", "on_the_relaxed_bare_face": "each element's outermost atom lies at a depth of 0.0 Å for I, 0.0 Å for Ca and 0.1 Å for P", "hse06_gap_eV": 2.32, "r2scan_rvv10_gap_without_spin_orbit_coupling_eV": 1.91, "spin_orbit_coupling_included": true, "bare_ionisation_energy_eV": 4.44, "bare_electron_affinity_eV": 2.11}, "film": {"formula": "TiAlN2", "space_group": "P4/mmm", "lattice_lengths_A": [2.923, 2.923, 4.207], "face": "(001)", "cells_in_the_ending": 1, "outer_planes_before_relaxing": "TiN, AlN at 2.1 Å", "on_the_relaxed_bare_face": "each element's outermost atom lies at a depth of 0.0 Å for N, 0.0 Å for Ti and 2.1 Å for Al", "note": "The lattice lengths are the unstrained crystal's, and the bare levels the strained film's.", "bare_work_function_eV": 1.63}, "fit": "9 cells of TiAlN₂(001) on 2 of Ca₂PI(10-14), with [010] along [1-210], in 76.2 Å² and 156 atoms; the film is strained by +1.3% and −2.2% in the plane and +0.6% along its normal", "values": {"electron_barrier_eV": 0.33, "hole_barrier_eV": 1.99, "work_of_separation_J_per_m2": 0.89, "shortest_distance_across_A": 2.55, "interface_dipole_eV": -0.81}, "standard_errors": {"work_of_separation_J_per_m2": 0.07, "electron_barrier_eV": 0.04, "hole_barrier_eV": 0.04, "interface_dipole_eV": 0.49, "shortest_distance_across_A": 0.05}, "definitions": {"electron_barrier_eV": "The substrate's conduction edge less the Fermi level.", "hole_barrier_eV": "The Fermi level less the substrate's valence edge.", "work_of_separation_J_per_m2": "The energy to part the interface into two relaxed slabs, with the film still strained.", "shortest_distance_across_A": "The shortest distance between an atom of the substrate and one of the film.", "interface_dipole_eV": "How far joining raises the film's levels against the substrate's, from where a common vacuum level puts them.", "standard_errors": "Rough allowances for tied endings, a field in a slab, charge in r²SCAN's bands or a semimetal's gap on the k-mesh. They aren't statistical, and leave out the method's own error."}, "search": ["the learned potential PET-MAD, with D3's dispersion, relaxed 32 placings of 2 pairs of endings, and has a work of separation of 0.80 J/m² for this one", "Ca₂PI ends, before relaxing and in one cell of its face, in CaPI, Ca at 0.5 Å", "TiAlN₂ ends, before relaxing and in one cell of its face, in TiN, AlN at 2.1 Å", "TiAlN₂'s indices are on its ordered cell's axes, and its (001) is the (100) face of its parent rock salt"], "other_endings": ["in the same DFT with TiAlN₂ ending in AlN, TiN at 2.1 Å, which ranks 0.16 J/m² behind: electron barrier 0.26 eV, hole barrier 2.07 eV, dipole +0.17 eV and work of separation 0.74 J/m², with a bare work function of 2.54 eV for TiAlN₂ and Al–P nearest across (its joined cell's furthest atom, of Al, moved 0.54 Å)", "another pair of endings ties with the first, in this ranking or in the potential's alone, so its values could have come first"], "bonding": "shortest distance across 2.55 Å (Ti–P, the film's atom first); contacts within 1.17 times their covalent radii and 0.7 Å of both atoms' shortest: Ti–P 3.9 per nm² at 2.55–2.80 Å, N–Ca 2.6 per nm² at 2.66 Å, Ti–I 2.6 per nm² at 3.18–3.33 Å, Ti–Ca 7.9 per nm² at 3.21–3.43 Å", "structure": {"cell_A": [[8.578, 0.0, 0.0], [0.0, 8.888, 0.0], [0.0, 0.0, 43.2]], "symbols": "Ca P I Ca Ca P I Ca Ca P I Ca Ca P I Ca Ca P I Ca Ca P I Ca Ca P I Ca Ca P I Ca Ca P I Ca Ca P I Ca Ca P I Ca Ca P I Ca Al N Ti N Al N Ti N Al N Ti N Al N Ti N Al N Ti N Al N Ti N Al N Ti N Al N Ti N Al N Ti N Al N Ti N Al N Ti N Al N Ti N Al N Ti N Al N Ti N Al N Ti N Al N Ti N Al N Ti N Al N Ti N Al N Ti N Al N Ti N Al N Ti N Al N Ti N Al N Ti N Al N Ti N Al N Ti N Al N Ti N Al N Ti N", "substrate_atoms": 48, "positions_from_the_learned_potential_A": [[4.29, 5.64, 7.17], [2.14, 7.39, 7.25], [2.14, 3.0, 7.12], [0.0, 0.37, 7.48], [2.14, 7.64, 10.08], [4.29, 0.62, 10.31], [4.29, 5.04, 10.34], [2.14, 2.47, 10.51], [4.29, 0.82, 13.13], [2.14, 2.68, 13.38], [2.14, 7.12, 13.38], [0.0, 4.54, 13.62], [2.14, 2.89, 16.22], [4.29, 4.75, 16.46], [4.29, 0.3, 16.46], [2.14, 6.61, 16.7], [4.29, 4.95, 19.25], [2.15, 6.82, 19.59], [2.13, 2.32, 19.53], [8.57, 8.66, 19.73], [2.13, 7.03, 22.39], [8.57, 0.01, 22.58], [8.56, 4.4, 22.46], [2.05, 1.85, 22.73], [0.0, 5.64, 7.17], [6.43, 7.39, 7.25], [6.43, 3.0, 7.12], [4.29, 0.37, 7.48], [6.43, 7.64, 10.08], [8.58, 0.62, 10.31], [8.58, 5.04, 10.34], [6.43, 2.47, 10.51], [8.58, 0.82, 13.13], [6.43, 2.68, 13.38], [6.43, 7.12, 13.38], [4.29, 4.54, 13.62], [6.43, 2.89, 16.22], [8.58, 4.75, 16.46], [8.58, 0.3, 16.46], [6.43, 6.61, 16.7], [8.57, 4.96, 19.25], [6.42, 6.82, 19.59], [6.43, 2.32, 19.53], [4.28, 8.67, 19.8], [6.43, 7.04, 22.4], [4.27, 0.05, 22.87], [4.29, 4.35, 22.37], [6.5, 1.84, 22.75], [1.38, 4.6, 35.99], [2.81, 3.12, 36.08], [2.81, 3.12, 33.92], [1.38, 4.6, 33.91], [1.38, 4.6, 31.83], [2.81, 3.12, 31.83], [2.8, 3.11, 29.75], [1.37, 4.6, 29.74], [1.36, 4.6, 27.68], [2.79, 3.11, 27.68], [2.82, 3.14, 25.72], [1.39, 4.61, 25.65], [4.24, 4.6, 35.99], [5.66, 3.12, 36.08], [5.67, 3.12, 33.92], [4.24, 4.6, 33.91], [4.24, 4.6, 31.83], [5.67, 3.12, 31.83], [5.68, 3.11, 29.74], [4.24, 4.6, 29.74], [4.24, 4.6, 27.71], [5.69, 3.11, 27.68], [5.65, 3.14, 25.71], [4.24, 4.6, 25.69], [7.1, 4.6, 35.99], [8.52, 3.12, 36.08], [8.53, 3.12, 33.92], [7.1, 4.6, 33.91], [7.1, 4.6, 31.83], [8.53, 3.12, 31.83], [8.53, 3.11, 29.74], [7.1, 4.6, 29.74], [7.11, 4.6, 27.67], [8.52, 3.08, 27.62], [8.53, 3.14, 25.59], [7.09, 4.61, 25.65], [1.38, 1.64, 35.99], [2.81, 0.16, 36.08], [2.81, 0.16, 33.92], [1.38, 1.64, 33.91], [1.38, 1.64, 31.83], [2.81, 0.16, 31.83], [2.8, 0.16, 29.74], [1.38, 1.63, 29.74], [1.36, 1.59, 27.6], [2.79, 0.16, 27.63], [2.86, 0.14, 25.5], [1.41, 1.66, 25.45], [4.24, 1.64, 35.99], [5.66, 0.16, 36.08], [5.67, 0.16, 33.92], [4.24, 1.64, 33.91], [4.24, 1.64, 31.83], [5.67, 0.16, 31.83], [5.68, 0.16, 29.74], [4.24, 1.63, 29.74], [4.24, 1.6, 27.67], [5.69, 0.17, 27.63], [5.61, 0.14, 25.49], [4.24, 1.67, 25.7], [7.1, 1.64, 35.99], [8.52, 0.16, 36.08], [8.53, 0.16, 33.92], [7.1, 1.64, 33.91], [7.1, 1.64, 31.83], [8.53, 0.16, 31.83], [8.53, 0.16, 29.74], [7.1, 1.63, 29.74], [7.12, 1.59, 27.61], [8.53, 0.17, 27.59], [8.53, 0.14, 25.23], [7.07, 1.66, 25.42], [1.38, 7.57, 35.99], [2.81, 6.08, 36.08], [2.81, 6.08, 33.92], [1.38, 7.56, 33.91], [1.38, 7.56, 31.83], [2.81, 6.08, 31.83], [2.8, 6.09, 29.75], [1.38, 7.57, 29.74], [1.36, 7.62, 27.61], [2.79, 6.09, 27.69], [2.82, 6.07, 25.73], [1.4, 7.54, 25.55], [4.24, 7.57, 35.99], [5.66, 6.08, 36.08], [5.67, 6.08, 33.92], [4.24, 7.56, 33.91], [4.24, 7.56, 31.83], [5.67, 6.08, 31.83], [5.68, 6.09, 29.75], [4.24, 7.57, 29.74], [4.24, 7.6, 27.68], [5.68, 6.08, 27.69], [5.66, 6.08, 25.73], [4.24, 7.52, 25.73], [7.1, 7.57, 35.99], [8.52, 6.08, 36.08], [8.53, 6.08, 33.92], [7.1, 7.56, 33.91], [7.1, 7.56, 31.83], [8.53, 6.08, 31.83], [8.53, 6.09, 29.74], [7.1, 7.57, 29.74], [7.12, 7.62, 27.61], [8.53, 6.1, 27.65], [8.53, 6.08, 25.63], [7.08, 7.54, 25.55]], "relaxed_positions_A": [[4.29, 5.64, 7.17], [2.14, 7.39, 7.25], [2.14, 3.0, 7.12], [0.0, 0.37, 7.48], [2.14, 7.64, 10.08], [4.29, 0.62, 10.31], [4.29, 5.04, 10.34], [2.14, 2.47, 10.51], [4.29, 0.82, 13.13], [2.14, 2.68, 13.38], [2.14, 7.12, 13.38], [0.0, 4.54, 13.62], [2.14, 2.89, 16.22], [4.29, 4.75, 16.46], [4.29, 0.3, 16.46], [2.14, 6.61, 16.7], [4.28, 4.98, 19.29], [2.14, 6.84, 19.57], [2.14, 2.36, 19.51], [8.57, 8.68, 19.72], [2.06, 7.1, 22.45], [8.56, 0.04, 22.49], [8.56, 4.44, 22.53], [2.0, 1.85, 22.76], [0.0, 5.64, 7.17], [6.43, 7.39, 7.25], [6.43, 3.0, 7.12], [4.29, 0.37, 7.48], [6.43, 7.64, 10.08], [8.58, 0.62, 10.31], [8.58, 5.04, 10.34], [6.43, 2.47, 10.51], [8.58, 0.82, 13.13], [6.43, 2.68, 13.38], [6.43, 7.12, 13.38], [4.29, 4.54, 13.62], [6.43, 2.89, 16.22], [8.58, 4.75, 16.46], [8.58, 0.3, 16.46], [6.43, 6.61, 16.7], [8.57, 4.98, 19.29], [6.42, 6.84, 19.57], [6.42, 2.36, 19.51], [4.28, 8.67, 19.88], [6.48, 7.1, 22.46], [4.27, 0.05, 22.87], [4.28, 4.4, 22.47], [6.53, 1.84, 22.76], [1.4, 4.55, 35.94], [2.82, 3.07, 36.03], [2.83, 3.07, 33.86], [1.4, 4.55, 33.86], [1.4, 4.55, 31.77], [2.83, 3.07, 31.77], [2.83, 3.08, 29.67], [1.37, 4.55, 29.67], [1.37, 4.54, 27.6], [2.8, 3.06, 27.6], [2.85, 3.1, 25.59], [1.41, 4.56, 25.57], [4.26, 4.55, 35.94], [5.68, 3.07, 36.03], [5.69, 3.07, 33.86], [4.26, 4.55, 33.86], [4.26, 4.55, 31.77], [5.69, 3.07, 31.77], [5.68, 3.08, 29.67], [4.26, 4.55, 29.68], [4.26, 4.55, 27.63], [5.71, 3.06, 27.6], [5.67, 3.1, 25.59], [4.26, 4.56, 25.64], [7.12, 4.55, 35.94], [8.54, 3.07, 36.03], [8.55, 3.07, 33.86], [7.12, 4.55, 33.86], [7.12, 4.55, 31.77], [8.55, 3.07, 31.77], [8.55, 3.01, 29.67], [7.15, 4.55, 29.67], [7.14, 4.54, 27.59], [8.55, 3.03, 27.53], [8.55, 3.1, 25.41], [7.1, 4.56, 25.56], [1.4, 1.59, 35.94], [2.82, 0.11, 36.03], [2.83, 0.11, 33.86], [1.4, 1.59, 33.86], [1.4, 1.59, 31.77], [2.83, 0.11, 31.77], [2.77, 0.11, 29.68], [1.4, 1.59, 29.69], [1.37, 1.54, 27.46], [2.8, 0.11, 27.55], [2.89, 0.09, 25.31], [1.43, 1.6, 25.35], [4.26, 1.59, 35.94], [5.68, 0.11, 36.03], [5.69, 0.11, 33.86], [4.26, 1.59, 33.86], [4.26, 1.59, 31.77], [5.69, 0.11, 31.77], [5.74, 0.1, 29.68], [4.26, 1.56, 29.67], [4.26, 1.54, 27.58], [5.72, 0.11, 27.55], [5.63, 0.09, 25.31], [4.26, 1.62, 25.61], [7.12, 1.59, 35.94], [8.54, 0.11, 36.03], [8.55, 0.11, 33.86], [7.12, 1.59, 33.86], [7.12, 1.59, 31.77], [8.55, 0.11, 31.77], [8.55, 0.11, 29.68], [7.11, 1.59, 29.69], [7.14, 1.54, 27.46], [8.55, 0.11, 27.51], [8.55, 0.1, 25.04], [7.09, 1.6, 25.34], [1.4, 7.52, 35.94], [2.82, 6.03, 36.03], [2.83, 6.03, 33.86], [1.4, 7.51, 33.86], [1.4, 7.51, 31.77], [2.83, 6.03, 31.77], [2.84, 6.02, 29.67], [1.4, 7.51, 29.68], [1.38, 7.57, 27.49], [2.81, 6.04, 27.61], [2.84, 6.02, 25.61], [1.42, 7.49, 25.38], [4.26, 7.52, 35.94], [5.68, 6.03, 36.03], [5.69, 6.03, 33.86], [4.26, 7.51, 33.86], [4.26, 7.51, 31.77], [5.69, 6.03, 31.77], [5.68, 6.02, 29.67], [4.26, 7.54, 29.67], [4.26, 7.57, 27.6], [5.71, 6.04, 27.61], [5.67, 6.02, 25.61], [4.26, 7.48, 25.63], [7.12, 7.52, 35.94], [8.54, 6.03, 36.03], [8.55, 6.03, 33.86], [7.12, 7.51, 33.86], [7.12, 7.51, 31.77], [8.55, 6.03, 31.77], [8.54, 6.08, 29.66], [7.11, 7.51, 29.68], [7.14, 7.57, 27.49], [8.55, 6.07, 27.55], [8.55, 6.01, 25.46], [7.09, 7.49, 25.37]], "largest_force_eV_per_A": 0.063}, "run_times": ["structure search with the learned potential PET-MAD and D3 (156 atoms): 202 s on 16 vCPUs (AMD EPYC).", "r²SCAN+rVV10 potentials and edges of a bulk crystal in our DFT code (4 atoms): 6 s on 16 vCPUs (AMD EPYC).", "HSE06 band edges of a bulk crystal in our DFT code (4 atoms): 7 s on 16 vCPUs (AMD EPYC).", "r²SCAN+rVV10 relaxation of a slab in our DFT code, 5 runs (48 to 156 atoms): 35 to 1,063 s each on 16 vCPUs (Intel Xeon).", "r²SCAN+rVV10 single point of a slab in our DFT code, 5 runs (48 to 156 atoms): 65 to 718 s each on 16 vCPUs (Intel Xeon)."]}